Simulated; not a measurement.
{"formula": "TaOAt2", "space_group": "C2/m", "property": "relaxed structure and formation energy", "method": {"name": "r²SCAN+rVV10", "program": "our DFT code", "known_error": "On layered crystals in our tests, it missed measured formation enthalpies by 0.08 eV per atom and volumes by 1.9% on average."}, "notes": ["A learned potential took the relaxation's first steps, and DFT finished it. No distortion of lower symmetry was looked for, except any that an order of spins or orbitals brings, so the crystal may be unstable against one.", "The values with spin–orbit coupling rest on a further run, with no atom moved. All the others leave it out. In our tests on six compounds, our DFT code and VASP differed by 0.01 eV per atom on average in the coupling's effect on the formation energy.", "The hull is built from a list of measured and predicted phases of these elements, in the same method. Most of those were relaxed by a learned potential and then loosely by DFT, which in a few left the potential's cell as it was.", "A label such as At1 counts that element's sites, in the structure's order.", "The formation energy is relative to bcc Ta, O₂ molecules and solid At₂ (a calculated form, as the solid has never been made).", "Our list of phases has no other structure of this formula, so none was compared.", "Nearly all the compounds of At from which the hull is built are copies of like elements' compounds, so a missing competing phase is likelier than usual.", "Spin–orbit coupling, left out unless a result names it, is strong in At. In our r²SCAN tests it raised four astatides' formation energies by 0.2 eV per At atom, lowered KAtF₄'s by as much, and narrowed the astatides' gaps by up to 0.9 eV.", "Astatine has no stable isotope, so this crystal is radioactive.", "With spin–orbit coupling a gap in r²SCAN+rVV10 is usually too narrow, so it needn't be nearer the real one than the gap without."], "caution": "Some of these results are doubtful; see the notes after them.", "values": {"formation_energy_eV_per_atom": -1.274, "energy_above_hull_meV_per_atom": 7, "band_gap_eV": 0.92, "gap_is_direct": false, "least_direct_gap_eV": 1.03, "density_g_per_cm3": 8.99, "volume_Å3_per_atom": 28.47, "magnetic_order": "none", "formation_energy_with_spin_orbit_eV_per_atom": -1.188, "band_gap_with_spin_orbit_eV": 0.71, "least_direct_gap_with_spin_orbit_eV": 0.83, "dimensions_of_bonding": 2, "is_polar": false, "nearest_neighbours_Å": {"Ta–O": 1.94, "Ta–At": 2.86}, "neighbours": {"Ta": "2 O at 1.94 Å (177° apart), 4 At (2 at 2.86 and 2 at 2.99 Å) and 1 Ta at 3.08 Å [TaO₂At₄ octahedron, angles 81 to 115°]", "O": "2 Ta at 1.94 Å (177° apart)", "At1": "2 Ta at 2.99 Å (99° apart)", "At2": "2 Ta at 2.86 Å (65° apart)"}, "lowest_mixture_of_other_formulas": [{"formula": "TaO2At", "space_group": "Cmcm", "share_of_atoms": 0.5, "formation_energy_eV_per_atom": -2.281, "structure_is_by_analogy": true}, {"formula": "Ta3At7", "space_group": "Cmce", "share_of_atoms": 0.312, "formation_energy_eV_per_atom": -0.292, "structure_is_by_analogy": true}, {"formula": "TaAt5", "space_group": "Pnma", "share_of_atoms": 0.188, "formation_energy_eV_per_atom": -0.26, "structure_is_by_analogy": true}], "energy_above_that_mixture_meV_per_atom": 7}, "structure": {"cell": {"a": 15.973, "b": 3.878, "c": 7.629, "beta": 105.45}, "sites": [["Ta", "4i", 0.0005, 0, 0.2987], ["O", "4i", 0.4993, 0, 0.7086], ["At", "4i", 0.1261, 0, 0.0692], ["At", "4i", 0.1567, 0, 0.5897]], "relaxed_in": "r²SCAN+rVV10", "before_relaxation": {"source": "a guess, made by putting other elements into another crystal's structure, with its cell estimated from like compounds, by learned potentials and a fit to DFT's volumes", "space_group": "C2/m", "cell": {"a": 16.697, "b": 3.901, "c": 7.61, "beta": 105.45}, "sites": [["Ta", "4i", 0.0003, 0, 0.2932], ["O", "4i", 0.4997, 0, 0.7137], ["At", "4i", 0.1227, 0, 0.0712], ["At", "4i", 0.1487, 0, 0.588]]}}, "notes_on_the_results": {"notes": ["One compound that might be among its lowest competing phases, Ta₂At₅ (structure by analogy, space group Ia-3d, with 168 atoms in its primitive cell), went uncalculated, so the energy above the hull may be too low.", "The strongest bonds, judged by their lengths, form layers, and the shortest contact between those is At–At at 4.09 Å.", "The relaxed crystal is itself among the listed phases, one built by analogy with a form of TaOI₂.", "No moments survive from a start with parallel spins.", "The band gap is indirect, from Γ to the zone-boundary point k = (1, 0, −0.5). The least direct gap lies at Γ. Here k is in the reciprocal axes of the conventional cell.", "Spin–orbit coupling changes the gap by at most a third, and on average narrows the direct gaps by under a third of the least one, so the bands are taken not to be inverted by it.", "At its size, the gap in r²SCAN+rVV10 is typically 20 to 40% too narrow, by our tests, and can be under half the real one."]}, "run_times": {"relaxation_and_ground_state": ["The learned potential PET-MAD, first guess at the structure, which DFT may not use (8 atoms): 17 s on 4 vCPUs (AMD EPYC).", "Our DFT code, r²SCAN+rVV10 single point, 2 runs (8 atoms): 35 s (60 k-points) and 51 s (36 k-points, spin-polarised) on 4 vCPUs (Intel Xeon).", "Our DFT code, r²SCAN+rVV10 relaxation (8 atoms, 36 k-points, 30 steps): 8.5 min on 4 vCPUs (Intel Xeon).", "Our DFT code, r²SCAN+rVV10 relaxation (8 atoms, 160 k-points, 12 steps): 67 s on 16 vCPUs (AMD EPYC).", "Our DFT code, r²SCAN+rVV10 single point with band energies (8 atoms, 96 k-points, bands at 178 k-points): 21 s on 16 vCPUs (AMD EPYC).", "Our DFT code, r²SCAN+rVV10 single point with band energies, 2 runs (8 atoms, 96 k-points): 36 s (bands at 11 k-points) and 37 s (bands at 21 k-points) on 4 vCPUs (Intel Xeon).", "Our DFT code, r²SCAN+rVV10+SOC single point with band energies, 2 runs (8 atoms, 60 k-points): 56 s (bands at 10 k-points) and 8.8 min (with a search for the band edges over many further k-points) on 16 vCPUs (Intel Xeon).", "Together these used 3.7 vCPU-hours."]}}